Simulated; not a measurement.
{"formula": "Sr2Bi2O7", "space_group": "Imma", "property": "phonon spectrum", "method": {"name": "harmonic phonons by finite displacements in r²SCAN", "program": "The DFT code for the forces and phonopy 4.13 for the interpolation, with our own scripts for the force constants and sums", "known_error": "In our tests of r²SCAN on insulators without moments, the highest optical frequency at Γ, without any longitudinal shift, was typically 1.3% from the measured one (91 crystals) and the entropy at 298 K 1.2% (62), with nine in ten within about 6 and 4%, but one soft polar mode was 30% too low."}, "notes": ["The force constants are from frozen waves at 5 distinct wavevectors, on a superlattice that is at least 15 Å across.", "The LO–TO splitting is from Born charges and ε∞ found by perturbation theory with r²SCAN.", "The sums over the modes are given whether or not the crystal survives to each temperature, and leave out anharmonicity and thermal expansion.", "An instability between the calculated wavevectors could be missed, as could a weak one to a uniform strain.", "The Debye temperature is that of a Debye spectrum with the same mean frequency, and can lie far from the usual one, which rests on the sound waves.", "The dispersion's lines are in the reciprocal axes of the conventional cell, and run from Γ up to the wave that doubles the primitive cell. A point with * is interpolated, which is least sure for the lowest branches, and can make a real mode imaginary. At ζ = 0 the longitudinal modes have their shift for that direction.", "Wavevectors q are in the reciprocal axes of the conventional cell. After ≡ comes the shortest equivalent one.", "The vibrations are calculated without spin–orbit coupling, which can shift them with such heavy atoms."], "values": {"has_imaginary_modes": false, "highest_frequency_cm-1": 688, "optical_frequencies_at_gamma_cm-1": [58, 58, 68, 82, 84, 88, 90, 93, 108, 108, 111, 126, 126, 132, 139, 139, 144, 160, 161, 165, 173, 177, 181, 208, 212, 233, 234, 241, 265, 265, 271, 282, 286, 292, 293, 318, 320, 322, 323, 346, 347, 349, 352, 364, 385, 387, 398, 405, 407, 490, 495, 516, 526, 547, 562, 565, 567, 587, 603, 642, 661, 674, 681], "frequencies_at_zone_boundary_cm-1": {"q = (0, 0, 1) ≡ (0, 1, 0)": [43, 60, 69, 82, 82, 84, 90, 90, 92, 103, 110, 113, 113, 120, 123, 126, 132, 135, 145, 159, 161, 166, 167, 176, 181, 183, 190, 190, 194, 224, 230, 251, 271, 276, 296, 298, 300, 312, 313, 328, 339, 342, 348, 349, 350, 352, 357, 363, 370, 400, 404, 425, 496, 525, 527, 545, 552, 555, 561, 566, 582, 629, 655, 666, 671, 687], "q = (1/2, 0, 1/2)": [48, 64, 67, 68, 76, 83, 85, 86, 105, 107, 110, 113, 117, 120, 126, 126, 129, 138, 145, 147, 155, 156, 161, 170, 178, 180, 180, 195, 226, 227, 246, 249, 263, 282, 286, 290, 296, 305, 308, 315, 327, 328, 347, 350, 362, 365, 369, 382, 394, 394, 405, 421, 488, 514, 521, 521, 526, 573, 583, 592, 599, 622, 645, 662, 678, 683], "q = (0, 1/2, 1/2)": [56, 60, 60, 68, 73, 74, 81, 98, 101, 104, 105, 106, 108, 111, 119, 122, 137, 144, 145, 146, 150, 162, 163, 171, 176, 191, 196, 201, 208, 245, 247, 251, 278, 279, 285, 286, 286, 309, 314, 321, 330, 340, 342, 342, 352, 357, 360, 379, 392, 401, 411, 422, 490, 492, 510, 534, 556, 568, 577, 586, 597, 630, 638, 671, 673, 684], "q = (1/2, 1/2, 0)": [61, 61, 62, 62, 68, 68, 93, 93, 106, 106, 112, 112, 115, 115, 124, 124, 132, 132, 141, 141, 162, 162, 164, 164, 181, 181, 191, 191, 224, 224, 258, 258, 270, 270, 286, 286, 297, 297, 318, 318, 326, 326, 350, 350, 359, 359, 385, 385, 390, 390, 415, 415, 509, 509, 528, 528, 555, 555, 569, 569, 612, 612, 655, 655, 681, 681]}, "dispersion_cm-1": {"(ζ, 0, 0)": {"ζ = 0": [0, 0, 0, 58, 58, 68, 82, 84, 88, 90, 93, 108, 108, 111, 126, 126, 132, 139, 139, 144, 160, 165, 166, 173, 177, 181, 208, 212, 233, 241, 265, 265, 267, 271, 282, 286, 293, 297, 318, 320, 322, 323, 346, 349, 351, 364, 385, 387, 398, 405, 407, 439, 490, 495, 516, 526, 547, 562, 565, 587, 603, 636, 645, 661, 674, 681], "ζ = 1/2*": [43, 53, 69, 71, 72, 73, 88, 91, 91, 101, 110, 111, 115, 120, 128, 132, 132, 134, 144, 150, 153, 155, 159, 167, 171, 182, 196, 197, 227, 233, 237, 255, 277, 280, 281, 289, 293, 303, 312, 313, 327, 331, 348, 356, 356, 356, 379, 389, 389, 396, 397, 434, 496, 514, 519, 536, 546, 561, 564, 595, 596, 603, 657, 661, 674, 686], "ζ = 1": [43, 60, 69, 82, 82, 84, 90, 90, 92, 103, 110, 113, 113, 120, 123, 126, 132, 135, 145, 159, 161, 166, 167, 176, 181, 183, 190, 190, 194, 224, 230, 251, 271, 276, 296, 298, 300, 312, 313, 328, 339, 342, 348, 349, 350, 352, 357, 363, 370, 400, 404, 425, 496, 525, 527, 545, 552, 555, 561, 566, 582, 629, 655, 666, 671, 687]}, "(0, ζ, 0)": {"ζ = 0": [0, 0, 0, 58, 67, 68, 82, 84, 88, 90, 93, 108, 111, 114, 126, 126, 132, 139, 139, 148, 160, 161, 165, 177, 181, 203, 212, 213, 233, 234, 241, 265, 265, 282, 286, 292, 293, 294, 320, 322, 323, 346, 347, 348, 349, 364, 371, 385, 387, 398, 405, 407, 490, 495, 516, 534, 547, 562, 567, 587, 603, 642, 645, 661, 674, 681], "ζ = 1/2*": [42, 48, 58, 69, 73, 77, 88, 88, 88, 94, 102, 104, 113, 117, 117, 122, 122, 145, 146, 152, 156, 163, 168, 177, 184, 196, 201, 204, 204, 229, 246, 257, 268, 279, 280, 295, 300, 305, 311, 326, 336, 343, 345, 350, 355, 355, 370, 371, 374, 401, 403, 417, 509, 509, 513, 529, 551, 565, 573, 574, 588, 636, 652, 666, 671, 684], "ζ = 1": [43, 60, 69, 82, 82, 84, 90, 90, 92, 103, 110, 113, 113, 120, 123, 126, 132, 135, 145, 159, 161, 166, 167, 176, 181, 183, 190, 190, 194, 224, 230, 251, 271, 276, 296, 298, 300, 312, 313, 328, 339, 342, 348, 349, 350, 352, 357, 363, 370, 400, 404, 425, 496, 525, 527, 545, 552, 555, 561, 566, 582, 629, 655, 666, 671, 687]}, "(0, 0, ζ)": {"ζ = 0": [0, 0, 0, 58, 61, 68, 82, 84, 88, 90, 93, 108, 108, 123, 126, 126, 133, 139, 144, 160, 160, 161, 165, 173, 177, 185, 208, 212, 233, 234, 241, 265, 271, 278, 282, 286, 292, 293, 318, 320, 323, 333, 346, 347, 349, 351, 366, 385, 398, 405, 407, 423, 490, 495, 516, 526, 562, 565, 567, 582, 603, 638, 642, 661, 674, 681], "ζ = 1/2*": [51, 53, 66, 72, 74, 84, 88, 90, 92, 95, 98, 107, 107, 118, 119, 122, 136, 142, 143, 153, 157, 163, 170, 170, 179, 184, 195, 203, 216, 225, 251, 253, 259, 281, 283, 290, 302, 304, 316, 320, 329, 334, 341, 341, 355, 356, 358, 379, 396, 399, 410, 425, 489, 500, 518, 527, 531, 564, 577, 596, 596, 637, 643, 664, 675, 684], "ζ = 1": [43, 60, 69, 82, 82, 84, 90, 90, 92, 103, 110, 113, 113, 120, 123, 126, 132, 135, 145, 159, 161, 166, 167, 176, 181, 183, 190, 190, 194, 224, 230, 251, 271, 276, 296, 298, 300, 312, 313, 328, 339, 342, 348, 349, 350, 352, 357, 363, 370, 400, 404, 425, 496, 525, 527, 545, 552, 555, 561, 566, 582, 629, 655, 666, 671, 687]}}, "density_of_states": {"bin_width_cm-1": 40, "percent_of_modes": [0, 8, 13, 11, 10, 4, 6, 9, 9, 6, 4, 0, 4, 3, 6, 2, 4, 2]}, "mean_frequency_cm-1": 293, "mean_frequency_by_element_cm-1": {"Sr": 125, "Bi": 157, "O": 381}, "debye_temperature_of_the_mean_frequency_K": 563, "widest_gap_cm-1": 49, "branch_groups": [{"branches": 52, "range_cm-1": [0, 439], "kinetic_energy_percent": {"O": 55, "Sr": 23, "Bi": 22}}, {"branches": 14, "range_cm-1": [488, 688], "kinetic_energy_percent": {"O": 97}}], "zero_point_energy_meV_per_atom": 54.6, "vibrational_free_energy_meV_per_atom": {"50 K": 54, "100 K": 52, "200 K": 39, "298 K": 18, "600 K": -85, "1000 K": -279}, "vibrational_entropy_J_per_K_mol_atoms": {"50 K": 2.3, "100 K": 7.4, "200 K": 16.9, "298 K": 24.5, "600 K": 40.1, "1000 K": 52.4}, "isochoric_heat_capacity_J_per_K_mol_atoms": {"50 K": 4.6, "100 K": 10.3, "200 K": 17.2, "298 K": 20.5, "600 K": 23.6, "1000 K": 24.4}, "isochoric_specific_heat_at_298_K_J_per_g_K": 0.32, "mean_on_site_force_constant_N_per_m": {"Sr": 101, "Bi": 446, "O": 162}, "rms_displacement_along_one_axis_at_298_K_Å": {"Sr": 0.098, "Bi": 0.06, "O": 0.096}, "rms_displacement_along_one_axis_at_0_K_Å": {"Sr": 0.043, "Bi": 0.027, "O": 0.061}, "rms_displacement_by_axis_at_298_K_Å": {"Sr": {"a": 0.081, "b": 0.104, "c": 0.107}, "Bi": {"a": 0.059, "b": 0.06, "c": 0.061}, "O": {"a": 0.088, "b": 0.107, "c": 0.093}}}, "structure": {"cell": {"a": 7.814, "b": 10.811, "c": 7.892}, "sites": [["Sr", "4a", 0, 0, 0], ["Sr", "4c", 0.25, 0.25, 0.25], ["Bi", "4b", 0, 0, 0.5], ["Bi", "4d", 0.25, 0.25, 0.75], ["O", "4e", 0, 0.25, 0.8526], ["O", "8h", 0, 0.0949, 0.2747], ["O", "16j", 0.2115, 0.1185, 0.5599]], "relaxed_in": "r²SCAN", "starting_structure": "a guess, made by putting other elements into another crystal's structure, and relaxing or resizing it with learned potentials"}, "ground_state": {"method": "r²SCAN", "program": "dft", "energy_above_hull_meV_per_atom": 0, "magnetic_order": "none"}, "notes_on_the_results": {"notes": ["The optical frequencies at Γ are without the shift of the longitudinal modes, which takes none above the highest.", "The zone's boundary is listed only where a wave doubles the cell. The softest mode there has 58% of its kinetic energy on Sr, 32% on O and 10% on Bi. O moves furthest.", "The remaining notes are on the crystal's structure and ground state.", "At its size, the gap in r²SCAN is typically 20 to 40% too narrow, by our tests, and can be under half the real one."]}, "run_times": {"this_property": ["r²SCAN single point, 93 runs: from 17 s (22 atoms, 6×6×6 k-mesh) to 3.5 min (44 atoms, 108 k-points) on 16 vCPUs (AMD EPYC), summing to 2.1 h.", "r²SCAN DFPT permittivity and Born charges with their ground state (22 atoms, 4×4×4 k-mesh, further k-points of its own for the field's response): 75 s on 16 vCPUs (AMD EPYC).", "phonopy, phonon spectrum and thermal properties from given force constants (22 atoms): 9 s on 4 vCPUs (AMD EPYC).", "phonopy, phonon density of states from given force constants (22 atoms): 6 s on 4 vCPUs (AMD EPYC).", "phonopy, phonon dispersion from given force constants (22 atoms): 2 s on 4 vCPUs (AMD EPYC).", "Together these used 34 vCPU-hours."]}}